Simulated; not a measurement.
{"series": "Thermal ALD on δ-Ni₂Si(100) from NiCl2", "what_changes": "the co-reactant", "about": "These values are gathered from the members' own records, and the series may have further members that aren't given here. A pair of members is compared in the methods that have both. The methods disagree on it if two put it in opposite orders, each by more than any stated margin, and it's otherwise too close to tell if one is within that margin. Signs are counted likewise. A percentage is null where the mean size is within the margin. Agreement between methods doesn't show that they're right.", "quantities": [{"quantity": "the lowest temperature at which the film grows, limited or not, in K", "methods_and_checks": ["Our own mean-field simulations of thermal ALD on one face of the film, every 25 °C from 50 to 650 °C, with rate constants from plane-wave DFT: rev-vdW-DF2's structures and vibrations, and each functional's single points. Doses are 10 Pa of the precursor for 2 s and 100 Pa of each co-reactant for 10 s. optB88-vdW is close kin to rev-vdW-DF2, and RPBE has no dispersion, which can give a molecule a false barrier to landing. The model has only the film's own surface and buries free carbon only where a quantity says so, so it can miss the decomposition that ends a real window. It assumes that by-products never return, so that an uphill cycle can run, that a dose of Si or B limits itself, and that just one layer of a compound film can react in a cycle, and mixes freely. It also assumes that H and a co-reactant's own species don't crowd the precursor's, though in DFT's layers they do. Many windows rest on that, so a note gives rev-vdW-DF2's value with shared crowding where it differs. Each cycle has its own list of steps, whose choice can change a carbon-bearing precursor's growth hundreds of times, and decide whether there is any. A full layer can jam, since a step's products need their whole size in it, which can give a false lack of growth. Growth counts as the film's where it's near its composition, the precursor doesn't go on depositing with its residues, and no one foreign solid stays favoured, with over one atom a nm² of its foreign elements on the face, through all the doses (in unlimited growth, the precursor's) of the last cycle, or of most of the last ones where they swing. One usually is after some dose, so a real film may be impure. Growth doesn't count as self-limited where a longer dose of the precursor, or of a co-reactant with Al or Zn, was found to raise the deposit steeply, to several layers. All four functionals put every checked deposition from a halide, a carbonyl or RuO4 too far uphill, by about half of its enthalpy's mean size, so a lack of growth, or etching, may be false even where they agree. This model missed our pass mark against published processes (70% of each outcome right, and temperatures within 50 K, better than guessing their median and 75% in order). So did an earlier version, whose cases guided its changes. It ran at its own doses, on flat faces, and is fitted to no case, but wasn't built blind to any. Growth counted, self-limited or not, at any temperature that the paper tried, unless one foreign solid stayed favoured. The figures are rev-vdW-DF2's. Its new cases are too few for a pass. Of 6 processes that grew the metal, it grew it in 3, but all of those are just old cases with one more dose. In 6 that grew an oxide or a nitride, it grew no metal, but nothing else either. For 7 precursors, its temperatures of decomposition were a mean 219 K from the published ones (42% of the absolute temperature; +162 K with its sign), or 120 K (23%; +40 K) if their carbon can become graphite, against 85 K for guessing their median. Many of the published ones are only upper bounds, and one is disputed. On the old cases, which are no test of the changes, it grew the metal in 19 of the 24 that did (RPBE in 4, and rev-vdW-DF2 in 2 if every adsorbate crowds every other), and wrongly in 3 of the 11 that didn't. It was off by 78 K (16%; +58 K) in 18 lowest reported temperatures of growth, against 47 K for guessing, and by 267 K (50%; +255 K) in 8 of decomposition, or 126 K (24%; +37 K) with graphite, against 86 K. Temperatures outside 50 to 650 °C count as those ends, and without graphite 9 of the 15 precursors didn't decompose below 650 °C. Most of the processes that grew the metal burn the ligands of Ru, Rh or Ir, and none confirms the model's growth from a chloride, or of a silicide or an aluminide. The model also missed our pass mark on published processes for Co, Cu, Ni, Pt, W and four nitrides, with no silicide or aluminide among them. They were listed beforehand, but the model was then changed after runs on closely related cycles, and a few weren't calculated. In rev-vdW-DF2 it grew the metal in 13 of 15 that did (7 if every adsorbate crowds every other, and 4 in RPBE), though two of those were only a Cu precursor's own decomposition. The count stayed at 13 until more of nitrogen's steps were added, which made it 14, but that came after these results had been seen, so the gain is no test. It grew the metal in just 2 of 12 more that had been set aside as poorer tests. It grew a conducting nitride in 2 of 10 that did, and only from 450 °C. Of 28 that gave an oxide, another nitride or nothing, it wrongly grew the conductor in 11 (4 with that crowding), and nothing in 14. With O₂ or O₃ as the only co-reactant, all 12 processes of Co, Cu, Ni and W really gave oxides, but it gave the metal in 7. It was off by a mean 122 K (23% of the absolute temperature; +89 K with its sign) in 11 lowest reported temperatures of growth, most of all on the nitrides, against 79 K for guessing their median. In 11 temperatures of decomposition, many only bounds and none on Cu or Ni, it was off by 264 K (51%; +264 K), or 135 K (26%; +84 K) with graphite, against 66 K. Those figures count as 650 °C the 2 that didn't grow below that, and the 7 that didn't decompose (1 with graphite)."], "members": [{"member": "Si2Cl6 and then H2", "note": "None up to 923 K in RPBE. With shared crowding, none. The model keeps such atoms on top, for another dose to remove, so a real film may be less pure, or that solid. For this halide the functionals may err downhill. rev-vdW-DF2's enthalpy of NiCl2(g) → Ni(s) + Cl2(g) at 25 °C is 0.29 eV, 63% under CCSD(T)'s 0.78 (which uses the metal's measured sublimation), and optB88-vdW's is near it. So their growth, above all by the precursor alone, may be false or begin too cold. Any metal from the precursor by itself grows at this compound face's rates, though it would soon cover the face, so such growth may be false. In rev-vdW-DF2 NiCl2's dose is over 10,000 times its vapour pressure at 50 to 275 °C, so it would probably just condense there. The model doesn't let it, so any growth there may be false.", "rev-vdW-DF2": 373.0, "r²SCAN+rVV10": 373.0, "optB88-vdW": 398.0}, {"member": "Si2H6", "note": "None up to 923 K in r²SCAN+rVV10 and optB88-vdW. Perhaps lower in rev-vdW-DF2 and RPBE. With shared crowding, none. The cycles already deposit from 323 K in r²SCAN+rVV10 (solid NiCl2), and only the favouring of that solid keeps this from counting. How much of it would form wasn't calculated. For this halide the functionals may err downhill. rev-vdW-DF2's enthalpy of NiCl2(g) → Ni(s) + Cl2(g) at 25 °C is 0.29 eV, 63% under CCSD(T)'s 0.78 (which uses the metal's measured sublimation), and optB88-vdW's is near it. So their growth, above all by the precursor alone, may be false or begin too cold. Any metal from the precursor by itself grows at this compound face's rates, though it would soon cover the face, so such growth may be false. In rev-vdW-DF2 NiCl2's dose is over 10,000 times its vapour pressure at 50 to 275 °C, so it would probably just condense there. The model doesn't let it, so any growth there may be false. Growth counts as self-limited at 450 to 650 °C in RPBE, though it's unlimited at a lower temperature. Only thresholds tell the two apart, so it may still rise in step with the dose. In rev-vdW-DF2 at 75 to 400 °C a dose converts or removes nearly all of the main solid in the one layer within reach, so with a deeper reach it might go on. Near or below the simulated amounts of Si*, DFT's layers rebuild the face or react, so their saturation is unsure, and a real face may go on reacting.", "rev-vdW-DF2": 323.0, "RPBE": 323.0}, {"member": "Si3H8", "note": "None up to 923 K in rev-vdW-DF2, r²SCAN+rVV10, optB88-vdW and RPBE. For this halide the functionals may err downhill. rev-vdW-DF2's enthalpy of NiCl2(g) → Ni(s) + Cl2(g) at 25 °C is 0.29 eV, 63% under CCSD(T)'s 0.78 (which uses the metal's measured sublimation), and optB88-vdW's is near it. So their growth, above all by the precursor alone, may be false or begin too cold. Any metal from the precursor by itself grows at this compound face's rates, though it would soon cover the face, so such growth may be false. In rev-vdW-DF2 NiCl2's dose is over 10,000 times its vapour pressure at 50 to 275 °C, so it would probably just condense there. The model doesn't let it, so any growth there may be false. Growth counts as self-limited at 450 to 650 °C in RPBE, though it's unlimited at a lower temperature. Only thresholds tell the two apart, so it may still rise in step with the dose. In rev-vdW-DF2 at 50 to 400 °C a dose converts or removes nearly all of the main solid in the one layer within reach, so with a deeper reach it might go on. Near or below the simulated amounts of Si*, DFT's layers rebuild the face or react, so their saturation is unsure, and a real face may go on reacting."}, {"member": "SiCl4 and then H2", "note": "None up to 923 K in RPBE. With shared crowding, 923 K. The model keeps such atoms on top, for another dose to remove, so a real film may be less pure, or that solid. For this halide the functionals may err downhill. rev-vdW-DF2's enthalpy of NiCl2(g) → Ni(s) + Cl2(g) at 25 °C is 0.29 eV, 63% under CCSD(T)'s 0.78 (which uses the metal's measured sublimation), and optB88-vdW's is near it. So their growth, above all by the precursor alone, may be false or begin too cold. Any metal from the precursor by itself grows at this compound face's rates, though it would soon cover the face, so such growth may be false. In rev-vdW-DF2 NiCl2's dose is over 10,000 times its vapour pressure at 50 to 275 °C, so it would probably just condense there. The model doesn't let it, so any growth there may be false. It counts as the film because the whole deposit is within 9 at.% of its composition.", "rev-vdW-DF2": 398.0, "r²SCAN+rVV10": 398.0, "optB88-vdW": 398.0}, {"member": "SiH2Cl2", "note": "None up to 923 K in rev-vdW-DF2, r²SCAN+rVV10, optB88-vdW and RPBE. For this halide the functionals may err downhill. rev-vdW-DF2's enthalpy of NiCl2(g) → Ni(s) + Cl2(g) at 25 °C is 0.29 eV, 63% under CCSD(T)'s 0.78 (which uses the metal's measured sublimation), and optB88-vdW's is near it. So their growth, above all by the precursor alone, may be false or begin too cold. Any metal from the precursor by itself grows at this compound face's rates, though it would soon cover the face, so such growth may be false. In rev-vdW-DF2 NiCl2's dose is over 10,000 times its vapour pressure at 50 to 275 °C, so it would probably just condense there. The model doesn't let it, so any growth there may be false. Growth counts as self-limited at 400 to 650 °C in RPBE, though it's unlimited at a lower temperature. Only thresholds tell the two apart, so it may still rise in step with the dose. In rev-vdW-DF2 at 50 to 400 °C a dose converts or removes nearly all of the main solid in the one layer within reach, so with a deeper reach it might go on. Near or below the simulated amounts of Cl* and Si*, DFT's layers rebuild the face or react, so their saturation is unsure, and a real face may go on reacting."}, {"member": "SiH2I2", "note": "None up to 923 K in rev-vdW-DF2, r²SCAN+rVV10, optB88-vdW and RPBE. For this halide the functionals may err downhill. rev-vdW-DF2's enthalpy of NiCl2(g) → Ni(s) + Cl2(g) at 25 °C is 0.29 eV, 63% under CCSD(T)'s 0.78 (which uses the metal's measured sublimation), and optB88-vdW's is near it. So their growth, above all by the precursor alone, may be false or begin too cold. Any metal from the precursor by itself grows at this compound face's rates, though it would soon cover the face, so such growth may be false. In rev-vdW-DF2 NiCl2's dose is over 10,000 times its vapour pressure at 50 to 275 °C, so it would probably just condense there. The model doesn't let it, so any growth there may be false. Growth counts as self-limited at 400 to 650 °C in RPBE, though it's unlimited at a lower temperature. Only thresholds tell the two apart, so it may still rise in step with the dose. In rev-vdW-DF2 at 50 to 400 °C a dose converts or removes nearly all of the main solid in the one layer within reach, so with a deeper reach it might go on. Near or below the simulated amounts of Cl* and Si*, DFT's layers rebuild the face or react, so their saturation is unsure, and a real face may go on reacting."}, {"member": "SiH3CH3", "note": "None up to 923 K in rev-vdW-DF2, r²SCAN+rVV10, optB88-vdW and RPBE. The cycles already deposit from 348 K in r²SCAN+rVV10 (solid C) and 348 K in RPBE (solid C), and only the favouring of that solid keeps this from counting. How much of it would form wasn't calculated. For this halide the functionals may err downhill. rev-vdW-DF2's enthalpy of NiCl2(g) → Ni(s) + Cl2(g) at 25 °C is 0.29 eV, 63% under CCSD(T)'s 0.78 (which uses the metal's measured sublimation), and optB88-vdW's is near it. So their growth, above all by the precursor alone, may be false or begin too cold. Any metal from the precursor by itself grows at this compound face's rates, though it would soon cover the face, so such growth may be false. In rev-vdW-DF2 NiCl2's dose is over 10,000 times its vapour pressure at 50 to 275 °C, so it would probably just condense there. The model doesn't let it, so any growth there may be false. Only thresholds tell the two apart, so it may still rise in step with the dose. At 75 °C in r²SCAN+rVV10 the cycles don't settle, but swing, and their mean is given. Such swings need the model's uniform layer, and may not be real. In rev-vdW-DF2 at 50 to 400 °C a dose converts or removes nearly all of the main solid in the one layer within reach, so with a deeper reach it might go on. Near or below the simulated amounts of Si*, DFT's layers rebuild the face or react, so their saturation is unsure, and a real face may go on reacting."}, {"member": "SiH3Cl", "note": "None up to 923 K in rev-vdW-DF2, r²SCAN+rVV10, optB88-vdW and RPBE. With shared crowding, 348 K. For this halide the functionals may err downhill. rev-vdW-DF2's enthalpy of NiCl2(g) → Ni(s) + Cl2(g) at 25 °C is 0.29 eV, 63% under CCSD(T)'s 0.78 (which uses the metal's measured sublimation), and optB88-vdW's is near it. So their growth, above all by the precursor alone, may be false or begin too cold. Any metal from the precursor by itself grows at this compound face's rates, though it would soon cover the face, so such growth may be false. In rev-vdW-DF2 NiCl2's dose is over 10,000 times its vapour pressure at 50 to 275 °C, so it would probably just condense there. The model doesn't let it, so any growth there may be false. Growth counts as self-limited at 450 to 650 °C in RPBE, though it's unlimited at a lower temperature. Only thresholds tell the two apart, so it may still rise in step with the dose. In rev-vdW-DF2 at 50 to 400 °C a dose converts or removes nearly all of the main solid in the one layer within reach, so with a deeper reach it might go on. Near or below the simulated amounts of Si*, DFT's layers rebuild the face or react, so their saturation is unsure, and a real face may go on reacting."}, {"member": "SiH3N(CH3)2", "note": "None up to 923 K in rev-vdW-DF2, r²SCAN+rVV10, optB88-vdW and RPBE. For this halide the functionals may err downhill. rev-vdW-DF2's enthalpy of NiCl2(g) → Ni(s) + Cl2(g) at 25 °C is 0.29 eV, 63% under CCSD(T)'s 0.78 (which uses the metal's measured sublimation), and optB88-vdW's is near it. So their growth, above all by the precursor alone, may be false or begin too cold. Any metal from the precursor by itself grows at this compound face's rates, though it would soon cover the face, so such growth may be false. In rev-vdW-DF2 NiCl2's dose is over 10,000 times its vapour pressure at 50 to 275 °C, so it would probably just condense there. The model doesn't let it, so any growth there may be false. Growth counts as self-limited at 400 to 650 °C in RPBE, though it's unlimited at a lower temperature. Only thresholds tell the two apart, so it may still rise in step with the dose. In rev-vdW-DF2 at 50 to 400 °C a dose converts or removes nearly all of the main solid in the one layer within reach, so with a deeper reach it might go on. Near or below the simulated amounts of Si*, DFT's layers rebuild the face or react, so their saturation is unsure, and a real face may go on reacting."}, {"member": "SiH4", "note": "None up to 923 K in rev-vdW-DF2, r²SCAN+rVV10, optB88-vdW and RPBE. For this halide the functionals may err downhill. rev-vdW-DF2's enthalpy of NiCl2(g) → Ni(s) + Cl2(g) at 25 °C is 0.29 eV, 63% under CCSD(T)'s 0.78 (which uses the metal's measured sublimation), and optB88-vdW's is near it. So their growth, above all by the precursor alone, may be false or begin too cold. Any metal from the precursor by itself grows at this compound face's rates, though it would soon cover the face, so such growth may be false. In rev-vdW-DF2 NiCl2's dose is over 10,000 times its vapour pressure at 50 to 275 °C, so it would probably just condense there. The model doesn't let it, so any growth there may be false. Growth counts as self-limited at 450 to 650 °C in RPBE, though it's unlimited at a lower temperature. Only thresholds tell the two apart, so it may still rise in step with the dose. In rev-vdW-DF2 at 50 to 400 °C a dose converts or removes nearly all of the main solid in the one layer within reach, so with a deeper reach it might go on. Near or below the simulated amounts of Cl* and Si*, DFT's layers rebuild the face or react, so their saturation is unsure, and a real face may go on reacting."}, {"member": "SiH4 and then H2", "note": "None up to 923 K in rev-vdW-DF2, r²SCAN+rVV10, optB88-vdW and RPBE. For this halide the functionals may err downhill. rev-vdW-DF2's enthalpy of NiCl2(g) → Ni(s) + Cl2(g) at 25 °C is 0.29 eV, 63% under CCSD(T)'s 0.78 (which uses the metal's measured sublimation), and optB88-vdW's is near it. So their growth, above all by the precursor alone, may be false or begin too cold. Any metal from the precursor by itself grows at this compound face's rates, though it would soon cover the face, so such growth may be false. In rev-vdW-DF2 NiCl2's dose is over 10,000 times its vapour pressure at 50 to 275 °C, so it would probably just condense there. The model doesn't let it, so any growth there may be false. Growth counts as self-limited at 450 to 650 °C in RPBE, though it's unlimited at a lower temperature. Only thresholds tell the two apart, so it may still rise in step with the dose. In rev-vdW-DF2 at 50 to 400 °C a dose converts or removes nearly all of the main solid in the one layer within reach, so with a deeper reach it might go on. Near or below the simulated amounts of Si*, DFT's layers rebuild the face or react, so their saturation is unsure, and a real face may go on reacting."}, {"member": "SiHCl3 and then H2", "note": "With shared crowding, 673 K. At 175 °C rev-vdW-DF2 favours solid NiCl2 after NiCl2, by 0.22 eV an atom. The model keeps such atoms on top, for another dose to remove, so a real film may be less pure, or that solid. For this halide the functionals may err downhill. rev-vdW-DF2's enthalpy of NiCl2(g) → Ni(s) + Cl2(g) at 25 °C is 0.29 eV, 63% under CCSD(T)'s 0.78 (which uses the metal's measured sublimation), and optB88-vdW's is near it. So their growth, above all by the precursor alone, may be false or begin too cold. Any metal from the precursor by itself grows at this compound face's rates, though it would soon cover the face, so such growth may be false. In rev-vdW-DF2 NiCl2's dose is over 10,000 times its vapour pressure at 50 to 275 °C, so it would probably just condense there. The model doesn't let it, so any growth there may be false. Growth counts as self-limited at 575 to 650 °C in r²SCAN+rVV10, though it's unlimited at a lower temperature. Only thresholds tell the two apart, so it may still rise in step with the dose. In rev-vdW-DF2 at 100 to 400 °C a dose converts or removes nearly all of the main solid in the one layer within reach, so with a deeper reach it might go on. Near or below the simulated amounts of Cl*, DFT's layers rebuild the face or react, so their saturation is unsure, and a real face may go on reacting.", "rev-vdW-DF2": 373.0, "r²SCAN+rVV10": 373.0, "optB88-vdW": 398.0, "RPBE": 448.0}], "agreement": {"all methods but RPBE": {"on_each_member's_sign": {"agree": 3, "disagree": 0}, "on_each_pair's_order": {"agree": 0, "disagree": 0, "too_close_to_tell": 3}}, "all methods": {"on_each_member's_sign": {"agree": 4, "disagree": 0}, "on_each_pair's_order": {"agree": 1, "disagree": 0, "too_close_to_tell": 3}}, "r²SCAN+rVV10 against rev-vdW-DF2": {"on_each_member's_sign": {"agree": 3, "disagree": 0}, "on_each_pair's_order": {"agree": 0, "disagree": 0, "too_close_to_tell": 3}, "mean_difference": 0.0, "mean_absolute_difference_as_percent_of_the_mean_size": 0.0, "mean_absolute_difference_in_changes_between_members_as_percent_of_their_mean_size": null}, "optB88-vdW against rev-vdW-DF2": {"on_each_member's_sign": {"agree": 3, "disagree": 0}, "on_each_pair's_order": {"agree": 0, "disagree": 0, "too_close_to_tell": 3}, "mean_difference": 16.7, "mean_absolute_difference_as_percent_of_the_mean_size": 4.4, "mean_absolute_difference_in_changes_between_members_as_percent_of_their_mean_size": null}, "RPBE against rev-vdW-DF2": {"on_each_member's_sign": {"agree": 2, "disagree": 0}, "on_each_pair's_order": {"agree": 1, "disagree": 0}, "mean_difference": 37.5, "mean_absolute_difference_as_percent_of_the_mean_size": 10.8}}}, {"quantity": "the width of the film's window of self-limited growth up to 400 °C, in K (25 for each temperature in it)", "methods_and_checks": ["Our own mean-field simulations of thermal ALD on one face of the film, every 25 °C from 50 to 650 °C, with rate constants from plane-wave DFT: rev-vdW-DF2's structures and vibrations, and each functional's single points. Doses are 10 Pa of the precursor for 2 s and 100 Pa of each co-reactant for 10 s. optB88-vdW is close kin to rev-vdW-DF2, and RPBE has no dispersion, which can give a molecule a false barrier to landing. The model has only the film's own surface and buries free carbon only where a quantity says so, so it can miss the decomposition that ends a real window. It assumes that by-products never return, so that an uphill cycle can run, that a dose of Si or B limits itself, and that just one layer of a compound film can react in a cycle, and mixes freely. It also assumes that H and a co-reactant's own species don't crowd the precursor's, though in DFT's layers they do. Many windows rest on that, so a note gives rev-vdW-DF2's value with shared crowding where it differs. Each cycle has its own list of steps, whose choice can change a carbon-bearing precursor's growth hundreds of times, and decide whether there is any. A full layer can jam, since a step's products need their whole size in it, which can give a false lack of growth. Growth counts as the film's where it's near its composition, the precursor doesn't go on depositing with its residues, and no one foreign solid stays favoured, with over one atom a nm² of its foreign elements on the face, through all the doses (in unlimited growth, the precursor's) of the last cycle, or of most of the last ones where they swing. One usually is after some dose, so a real film may be impure. Growth doesn't count as self-limited where a longer dose of the precursor, or of a co-reactant with Al or Zn, was found to raise the deposit steeply, to several layers. All four functionals put every checked deposition from a halide, a carbonyl or RuO4 too far uphill, by about half of its enthalpy's mean size, so a lack of growth, or etching, may be false even where they agree. This model missed our pass mark against published processes (70% of each outcome right, and temperatures within 50 K, better than guessing their median and 75% in order). So did an earlier version, whose cases guided its changes. It ran at its own doses, on flat faces, and is fitted to no case, but wasn't built blind to any. Growth counted, self-limited or not, at any temperature that the paper tried, unless one foreign solid stayed favoured. The figures are rev-vdW-DF2's. Its new cases are too few for a pass. Of 6 processes that grew the metal, it grew it in 3, but all of those are just old cases with one more dose. In 6 that grew an oxide or a nitride, it grew no metal, but nothing else either. For 7 precursors, its temperatures of decomposition were a mean 219 K from the published ones (42% of the absolute temperature; +162 K with its sign), or 120 K (23%; +40 K) if their carbon can become graphite, against 85 K for guessing their median. Many of the published ones are only upper bounds, and one is disputed. On the old cases, which are no test of the changes, it grew the metal in 19 of the 24 that did (RPBE in 4, and rev-vdW-DF2 in 2 if every adsorbate crowds every other), and wrongly in 3 of the 11 that didn't. It was off by 78 K (16%; +58 K) in 18 lowest reported temperatures of growth, against 47 K for guessing, and by 267 K (50%; +255 K) in 8 of decomposition, or 126 K (24%; +37 K) with graphite, against 86 K. Temperatures outside 50 to 650 °C count as those ends, and without graphite 9 of the 15 precursors didn't decompose below 650 °C. Most of the processes that grew the metal burn the ligands of Ru, Rh or Ir, and none confirms the model's growth from a chloride, or of a silicide or an aluminide. The model also missed our pass mark on published processes for Co, Cu, Ni, Pt, W and four nitrides, with no silicide or aluminide among them. They were listed beforehand, but the model was then changed after runs on closely related cycles, and a few weren't calculated. In rev-vdW-DF2 it grew the metal in 13 of 15 that did (7 if every adsorbate crowds every other, and 4 in RPBE), though two of those were only a Cu precursor's own decomposition. The count stayed at 13 until more of nitrogen's steps were added, which made it 14, but that came after these results had been seen, so the gain is no test. It grew the metal in just 2 of 12 more that had been set aside as poorer tests. It grew a conducting nitride in 2 of 10 that did, and only from 450 °C. Of 28 that gave an oxide, another nitride or nothing, it wrongly grew the conductor in 11 (4 with that crowding), and nothing in 14. With O₂ or O₃ as the only co-reactant, all 12 processes of Co, Cu, Ni and W really gave oxides, but it gave the metal in 7. It was off by a mean 122 K (23% of the absolute temperature; +89 K with its sign) in 11 lowest reported temperatures of growth, most of all on the nitrides, against 79 K for guessing their median. In 11 temperatures of decomposition, many only bounds and none on Cu or Ni, it was off by 264 K (51%; +264 K), or 135 K (26%; +84 K) with graphite, against 66 K. Those figures count as 650 °C the 2 that didn't grow below that, and the 7 that didn't decompose (1 with graphite)."], "members": [{"member": "Si2Cl6 and then H2", "note": "With shared crowding, 0 K. The model keeps such atoms on top, for another dose to remove, so a real film may be less pure, or that solid. For this halide the functionals may err downhill. rev-vdW-DF2's enthalpy of NiCl2(g) → Ni(s) + Cl2(g) at 25 °C is 0.29 eV, 63% under CCSD(T)'s 0.78 (which uses the metal's measured sublimation), and optB88-vdW's is near it. So their growth, above all by the precursor alone, may be false or begin too cold. Any metal from the precursor by itself grows at this compound face's rates, though it would soon cover the face, so such growth may be false. In rev-vdW-DF2 NiCl2's dose is over 10,000 times its vapour pressure at 50 to 275 °C, so it would probably just condense there. The model doesn't let it, so any growth there may be false.", "RPBE": 0.0}, {"member": "Si2H6", "note": "With shared crowding, 0 K. For this halide the functionals may err downhill. rev-vdW-DF2's enthalpy of NiCl2(g) → Ni(s) + Cl2(g) at 25 °C is 0.29 eV, 63% under CCSD(T)'s 0.78 (which uses the metal's measured sublimation), and optB88-vdW's is near it. So their growth, above all by the precursor alone, may be false or begin too cold. Any metal from the precursor by itself grows at this compound face's rates, though it would soon cover the face, so such growth may be false. In rev-vdW-DF2 NiCl2's dose is over 10,000 times its vapour pressure at 50 to 275 °C, so it would probably just condense there. The model doesn't let it, so any growth there may be false. Growth counts as self-limited at 450 to 650 °C in RPBE, though it's unlimited at a lower temperature. Only thresholds tell the two apart, so it may still rise in step with the dose. In rev-vdW-DF2 at 75 to 400 °C a dose converts or removes nearly all of the main solid in the one layer within reach, so with a deeper reach it might go on. Near or below the simulated amounts of Si*, DFT's layers rebuild the face or react, so their saturation is unsure, and a real face may go on reacting.", "r²SCAN+rVV10": 0.0, "optB88-vdW": 0.0}, {"member": "Si3H8", "note": "For this halide the functionals may err downhill. rev-vdW-DF2's enthalpy of NiCl2(g) → Ni(s) + Cl2(g) at 25 °C is 0.29 eV, 63% under CCSD(T)'s 0.78 (which uses the metal's measured sublimation), and optB88-vdW's is near it. So their growth, above all by the precursor alone, may be false or begin too cold. Any metal from the precursor by itself grows at this compound face's rates, though it would soon cover the face, so such growth may be false. In rev-vdW-DF2 NiCl2's dose is over 10,000 times its vapour pressure at 50 to 275 °C, so it would probably just condense there. The model doesn't let it, so any growth there may be false. Growth counts as self-limited at 450 to 650 °C in RPBE, though it's unlimited at a lower temperature. Only thresholds tell the two apart, so it may still rise in step with the dose. In rev-vdW-DF2 at 50 to 400 °C a dose converts or removes nearly all of the main solid in the one layer within reach, so with a deeper reach it might go on. Near or below the simulated amounts of Si*, DFT's layers rebuild the face or react, so their saturation is unsure, and a real face may go on reacting.", "rev-vdW-DF2": 0.0, "r²SCAN+rVV10": 0.0, "optB88-vdW": 0.0, "RPBE": 0.0}, {"member": "SiCl4 and then H2", "note": "With shared crowding, 0 K. The model keeps such atoms on top, for another dose to remove, so a real film may be less pure, or that solid. For this halide the functionals may err downhill. rev-vdW-DF2's enthalpy of NiCl2(g) → Ni(s) + Cl2(g) at 25 °C is 0.29 eV, 63% under CCSD(T)'s 0.78 (which uses the metal's measured sublimation), and optB88-vdW's is near it. So their growth, above all by the precursor alone, may be false or begin too cold. Any metal from the precursor by itself grows at this compound face's rates, though it would soon cover the face, so such growth may be false. In rev-vdW-DF2 NiCl2's dose is over 10,000 times its vapour pressure at 50 to 275 °C, so it would probably just condense there. The model doesn't let it, so any growth there may be false. It counts as the film because the whole deposit is within 9 at.% of its composition.", "rev-vdW-DF2": 50.0, "RPBE": 0.0}, {"member": "SiH2Cl2", "note": "For this halide the functionals may err downhill. rev-vdW-DF2's enthalpy of NiCl2(g) → Ni(s) + Cl2(g) at 25 °C is 0.29 eV, 63% under CCSD(T)'s 0.78 (which uses the metal's measured sublimation), and optB88-vdW's is near it. So their growth, above all by the precursor alone, may be false or begin too cold. Any metal from the precursor by itself grows at this compound face's rates, though it would soon cover the face, so such growth may be false. In rev-vdW-DF2 NiCl2's dose is over 10,000 times its vapour pressure at 50 to 275 °C, so it would probably just condense there. The model doesn't let it, so any growth there may be false. Growth counts as self-limited at 400 to 650 °C in RPBE, though it's unlimited at a lower temperature. Only thresholds tell the two apart, so it may still rise in step with the dose. In rev-vdW-DF2 at 50 to 400 °C a dose converts or removes nearly all of the main solid in the one layer within reach, so with a deeper reach it might go on. Near or below the simulated amounts of Cl* and Si*, DFT's layers rebuild the face or react, so their saturation is unsure, and a real face may go on reacting.", "rev-vdW-DF2": 0.0, "r²SCAN+rVV10": 0.0, "optB88-vdW": 0.0, "RPBE": 0.0}, {"member": "SiH2I2", "note": "For this halide the functionals may err downhill. rev-vdW-DF2's enthalpy of NiCl2(g) → Ni(s) + Cl2(g) at 25 °C is 0.29 eV, 63% under CCSD(T)'s 0.78 (which uses the metal's measured sublimation), and optB88-vdW's is near it. So their growth, above all by the precursor alone, may be false or begin too cold. Any metal from the precursor by itself grows at this compound face's rates, though it would soon cover the face, so such growth may be false. In rev-vdW-DF2 NiCl2's dose is over 10,000 times its vapour pressure at 50 to 275 °C, so it would probably just condense there. The model doesn't let it, so any growth there may be false. Growth counts as self-limited at 400 to 650 °C in RPBE, though it's unlimited at a lower temperature. Only thresholds tell the two apart, so it may still rise in step with the dose. In rev-vdW-DF2 at 50 to 400 °C a dose converts or removes nearly all of the main solid in the one layer within reach, so with a deeper reach it might go on. Near or below the simulated amounts of Cl* and Si*, DFT's layers rebuild the face or react, so their saturation is unsure, and a real face may go on reacting.", "rev-vdW-DF2": 0.0, "r²SCAN+rVV10": 0.0, "optB88-vdW": 0.0, "RPBE": 0.0}, {"member": "SiH3CH3", "note": "For this halide the functionals may err downhill. rev-vdW-DF2's enthalpy of NiCl2(g) → Ni(s) + Cl2(g) at 25 °C is 0.29 eV, 63% under CCSD(T)'s 0.78 (which uses the metal's measured sublimation), and optB88-vdW's is near it. So their growth, above all by the precursor alone, may be false or begin too cold. Any metal from the precursor by itself grows at this compound face's rates, though it would soon cover the face, so such growth may be false. In rev-vdW-DF2 NiCl2's dose is over 10,000 times its vapour pressure at 50 to 275 °C, so it would probably just condense there. The model doesn't let it, so any growth there may be false. Only thresholds tell the two apart, so it may still rise in step with the dose. At 75 °C in r²SCAN+rVV10 the cycles don't settle, but swing, and their mean is given. Such swings need the model's uniform layer, and may not be real. In rev-vdW-DF2 at 50 to 400 °C a dose converts or removes nearly all of the main solid in the one layer within reach, so with a deeper reach it might go on. Near or below the simulated amounts of Si*, DFT's layers rebuild the face or react, so their saturation is unsure, and a real face may go on reacting.", "rev-vdW-DF2": 0.0, "r²SCAN+rVV10": 0.0, "optB88-vdW": 0.0, "RPBE": 0.0}, {"member": "SiH3Cl", "note": "For this halide the functionals may err downhill. rev-vdW-DF2's enthalpy of NiCl2(g) → Ni(s) + Cl2(g) at 25 °C is 0.29 eV, 63% under CCSD(T)'s 0.78 (which uses the metal's measured sublimation), and optB88-vdW's is near it. So their growth, above all by the precursor alone, may be false or begin too cold. Any metal from the precursor by itself grows at this compound face's rates, though it would soon cover the face, so such growth may be false. In rev-vdW-DF2 NiCl2's dose is over 10,000 times its vapour pressure at 50 to 275 °C, so it would probably just condense there. The model doesn't let it, so any growth there may be false. Growth counts as self-limited at 450 to 650 °C in RPBE, though it's unlimited at a lower temperature. Only thresholds tell the two apart, so it may still rise in step with the dose. In rev-vdW-DF2 at 50 to 400 °C a dose converts or removes nearly all of the main solid in the one layer within reach, so with a deeper reach it might go on. Near or below the simulated amounts of Si*, DFT's layers rebuild the face or react, so their saturation is unsure, and a real face may go on reacting.", "rev-vdW-DF2": 0.0, "r²SCAN+rVV10": 0.0, "optB88-vdW": 0.0, "RPBE": 0.0}, {"member": "SiH3N(CH3)2", "note": "For this halide the functionals may err downhill. rev-vdW-DF2's enthalpy of NiCl2(g) → Ni(s) + Cl2(g) at 25 °C is 0.29 eV, 63% under CCSD(T)'s 0.78 (which uses the metal's measured sublimation), and optB88-vdW's is near it. So their growth, above all by the precursor alone, may be false or begin too cold. Any metal from the precursor by itself grows at this compound face's rates, though it would soon cover the face, so such growth may be false. In rev-vdW-DF2 NiCl2's dose is over 10,000 times its vapour pressure at 50 to 275 °C, so it would probably just condense there. The model doesn't let it, so any growth there may be false. Growth counts as self-limited at 400 to 650 °C in RPBE, though it's unlimited at a lower temperature. Only thresholds tell the two apart, so it may still rise in step with the dose. In rev-vdW-DF2 at 50 to 400 °C a dose converts or removes nearly all of the main solid in the one layer within reach, so with a deeper reach it might go on. Near or below the simulated amounts of Si*, DFT's layers rebuild the face or react, so their saturation is unsure, and a real face may go on reacting.", "rev-vdW-DF2": 0.0, "r²SCAN+rVV10": 0.0, "optB88-vdW": 0.0, "RPBE": 0.0}, {"member": "SiH4", "note": "For this halide the functionals may err downhill. rev-vdW-DF2's enthalpy of NiCl2(g) → Ni(s) + Cl2(g) at 25 °C is 0.29 eV, 63% under CCSD(T)'s 0.78 (which uses the metal's measured sublimation), and optB88-vdW's is near it. So their growth, above all by the precursor alone, may be false or begin too cold. Any metal from the precursor by itself grows at this compound face's rates, though it would soon cover the face, so such growth may be false. In rev-vdW-DF2 NiCl2's dose is over 10,000 times its vapour pressure at 50 to 275 °C, so it would probably just condense there. The model doesn't let it, so any growth there may be false. Growth counts as self-limited at 450 to 650 °C in RPBE, though it's unlimited at a lower temperature. Only thresholds tell the two apart, so it may still rise in step with the dose. In rev-vdW-DF2 at 50 to 400 °C a dose converts or removes nearly all of the main solid in the one layer within reach, so with a deeper reach it might go on. Near or below the simulated amounts of Cl* and Si*, DFT's layers rebuild the face or react, so their saturation is unsure, and a real face may go on reacting.", "rev-vdW-DF2": 0.0, "r²SCAN+rVV10": 0.0, "optB88-vdW": 0.0, "RPBE": 0.0}, {"member": "SiH4 and then H2", "note": "For this halide the functionals may err downhill. rev-vdW-DF2's enthalpy of NiCl2(g) → Ni(s) + Cl2(g) at 25 °C is 0.29 eV, 63% under CCSD(T)'s 0.78 (which uses the metal's measured sublimation), and optB88-vdW's is near it. So their growth, above all by the precursor alone, may be false or begin too cold. Any metal from the precursor by itself grows at this compound face's rates, though it would soon cover the face, so such growth may be false. In rev-vdW-DF2 NiCl2's dose is over 10,000 times its vapour pressure at 50 to 275 °C, so it would probably just condense there. The model doesn't let it, so any growth there may be false. Growth counts as self-limited at 450 to 650 °C in RPBE, though it's unlimited at a lower temperature. Only thresholds tell the two apart, so it may still rise in step with the dose. In rev-vdW-DF2 at 50 to 400 °C a dose converts or removes nearly all of the main solid in the one layer within reach, so with a deeper reach it might go on. Near or below the simulated amounts of Si*, DFT's layers rebuild the face or react, so their saturation is unsure, and a real face may go on reacting.", "rev-vdW-DF2": 0.0, "r²SCAN+rVV10": 0.0, "optB88-vdW": 0.0, "RPBE": 0.0}, {"member": "SiHCl3 and then H2", "note": "With shared crowding, 0 K. At 175 °C rev-vdW-DF2 favours solid NiCl2 after NiCl2, by 0.22 eV an atom. The model keeps such atoms on top, for another dose to remove, so a real film may be less pure, or that solid. For this halide the functionals may err downhill. rev-vdW-DF2's enthalpy of NiCl2(g) → Ni(s) + Cl2(g) at 25 °C is 0.29 eV, 63% under CCSD(T)'s 0.78 (which uses the metal's measured sublimation), and optB88-vdW's is near it. So their growth, above all by the precursor alone, may be false or begin too cold. Any metal from the precursor by itself grows at this compound face's rates, though it would soon cover the face, so such growth may be false. In rev-vdW-DF2 NiCl2's dose is over 10,000 times its vapour pressure at 50 to 275 °C, so it would probably just condense there. The model doesn't let it, so any growth there may be false. Growth counts as self-limited at 575 to 650 °C in r²SCAN+rVV10, though it's unlimited at a lower temperature. Only thresholds tell the two apart, so it may still rise in step with the dose. In rev-vdW-DF2 at 100 to 400 °C a dose converts or removes nearly all of the main solid in the one layer within reach, so with a deeper reach it might go on. Near or below the simulated amounts of Cl*, DFT's layers rebuild the face or react, so their saturation is unsure, and a real face may go on reacting."}]}]}